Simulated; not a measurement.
{"title": "Ordered monolayers of R–COOH (R = dodecyl) on bare Al(111)", "method": "Plane-wave PAW DFT in VASP 6.6.1, at 0 K with no vibrations. rev-vdW-DF2 relaxed the structures, and r²SCAN+rVV10, optB88-vdW and BEEF-vdW are single points on those. The three vdW-DFs use VASP's recommended PAW datasets at 500 eV, and r²SCAN+rVV10 harder ones at 600 eV. The single points have real-space projectors, a dipole correction and on a metal a finer mesh of k-points than the relaxations. Smearing is Gaussian, of 0.15 eV on a metal and otherwise 0.03, and energies are extrapolated to none. At each density, rigid molecules with extended chains were packed from random starts, the learned potential PET-MAD-S with D3 relaxed and varied the best of those, and DFT relaxed the lowest few. The free molecule is the lowest of up to four conformers, with its chain extended.", "known_errors": "This kind of calculation missed our marks against measured monolayers, each of which was compared at its measured density, or else at the one with the lowest energy per molecule. For 33 layers the change of work function was off by 0.5 to 0.6 eV (69 to 87%, by the functional), mostly too negative, which is about as poor as guessing one value. Only 8 of those were measured from a clean face, and there rev-vdW-DF2 was off by 0.4 eV (56%). The tilts of 22 were off by 23° (109%), mostly too large. The thicknesses of 13 were off by 18%, and the densities of 18 by 19%, both mostly too small. The energies are unchecked. A second, harder search of 55 random layers found a packing over 0.1 eV lower for 3 of them, by up to 0.3 eV (16%). It moved their changes of work function, which depend strongly on the packing, by about 0.14 eV (12%) on average, and by up to 1.6 eV. Finer k-points moved 16 layers' energies by at most 0.02 eV (0.3% on average). The layer is a perfect crystal with at most three molecules in its cell, on a flat face. So small a cell can space the heads unevenly, which overstates a layer's crowding. A real layer has disordered chains, domains and pinholes, and may rebuild the face, as thiolates do on Cu, Ag and Au by binding adatoms. The search started from the stated form of the head, with acidic protons free to move, so another form may be lower. No barrier to forming the layer, or to its falling apart, was calculated. The energies leave out the entropy that a gas loses on binding, and any solvent, so they don't by themselves say which density forms. ", "face": {"name": "bare Al(111)", "made": "The slab was cut from the bulk crystal, with 4 atomic layers. The lowest 2 are held at the bulk's places. It keeps the lattice constants of r²SCAN+rVV10, and was relaxed again in each layer's own cell.", "known_error": "This slab is thin: in single points with six more planes, three layers bound 0.05 to 0.14 eV (3 to 4%) more weakly, and their changes of work function were up to 0.1 eV (8%) more negative."}, "molecule": {"formula": "C₁₃H₂₆O₂", "smiles": "OC(=O)CCCCCCCCCCCC", "R": "dodecyl"}, "equation": "R–COOH → RCOO* + ½ H₂", "notation": "* marks what is on the face, and a negative energy is downhill from the clean face and the gas. A tilt is from the face's normal, and the thickness runs from the clean face's highest atom to each molecule's highest, both other than H, and is averaged over the cell's molecules. The change of work function is that of the vacuum level over the face, against that under the slab.", "layers": [{"molecules_per_nm²": 4.84, "area_per_molecule_Å²": 20.7, "molecules_in_the_cell": 1, "k_points": "10×10", "energy_of_the_equation_per_molecule_eV": {"rev-vdW-DF2": -2.69, "r²SCAN+rVV10": -2.73, "optB88-vdW": -3.24, "BEEF-vdW": -2.32}, "energy_per_area_in_rev-vdW-DF2_eV_per_nm²": -13.0, "change_of_work_function_eV": {"rev-vdW-DF2": -1.75, "r²SCAN+rVV10": -1.92, "optB88-vdW": -1.7, "BEEF-vdW": -1.67}, "work_function_of_the_clean_slab_eV": {"rev-vdW-DF2": 4.32, "r²SCAN+rVV10": 4.21, "optB88-vdW": 4.26, "BEEF-vdW": 4.32}, "tilt_of_each_tail_degrees": [35], "thickness_Å": 15.3, "gauche_bonds_within_the_cell's_tails": 0, "each_molecule's_bonds_to_the_face_Å": ["O–Al 1.92, O–Al 1.93"], "packings_relaxed_with_the_potential": 61, "DFT's_other_packings_above_it_eV_per_molecule": [0.02, 0.05]}, {"molecules_per_nm²": 4.15, "area_per_molecule_Å²": 24.1, "molecules_in_the_cell": 2, "k_points": "4×9", "energy_of_the_equation_per_molecule_eV": {"rev-vdW-DF2": -2.72, "r²SCAN+rVV10": -2.72, "optB88-vdW": -3.26, "BEEF-vdW": -2.41}, "energy_per_area_in_rev-vdW-DF2_eV_per_nm²": -11.3, "change_of_work_function_eV": {"rev-vdW-DF2": -1.57, "r²SCAN+rVV10": -1.72, "optB88-vdW": -1.53, "BEEF-vdW": -1.5}, "work_function_of_the_clean_slab_eV": {"rev-vdW-DF2": 4.23, "r²SCAN+rVV10": 4.15, "optB88-vdW": 4.21, "BEEF-vdW": 4.27}, "tilt_of_each_tail_degrees": [45, 43], "thickness_Å": 13.8, "gauche_bonds_within_the_cell's_tails": 0, "each_molecule's_bonds_to_the_face_Å": ["O–Al 1.93, O–Al 1.93", "O–Al 1.92, O–Al 1.93"], "packings_relaxed_with_the_potential": 80, "DFT's_other_packings_above_it_eV_per_molecule": [0.03, 0.07]}, {"molecules_per_nm²": 3.63, "area_per_molecule_Å²": 27.6, "molecules_in_the_cell": 1, "k_points": "7×8", "energy_of_the_equation_per_molecule_eV": {"rev-vdW-DF2": -2.72, "r²SCAN+rVV10": -2.69, "optB88-vdW": -3.25, "BEEF-vdW": -2.41}, "energy_per_area_in_rev-vdW-DF2_eV_per_nm²": -9.9, "change_of_work_function_eV": {"rev-vdW-DF2": -1.49, "r²SCAN+rVV10": -1.62, "optB88-vdW": -1.45, "BEEF-vdW": -1.42}, "work_function_of_the_clean_slab_eV": {"rev-vdW-DF2": 4.3, "r²SCAN+rVV10": 4.17, "optB88-vdW": 4.23, "BEEF-vdW": 4.29}, "tilt_of_each_tail_degrees": [51], "thickness_Å": 12.4, "gauche_bonds_within_the_cell's_tails": 0, "each_molecule's_bonds_to_the_face_Å": ["O–Al 1.92, O–Al 1.93"], "packings_relaxed_with_the_potential": 78, "DFT's_other_packings_above_it_eV_per_molecule": [0.02, 0.03]}], "between_the_densities": {"molecules_per_nm²_with_the_lowest_energy_per_molecule": {"rev-vdW-DF2": 4.15, "r²SCAN+rVV10": 4.84, "optB88-vdW": 4.15, "BEEF-vdW": 4.15}, "one_density_is_within_0.05_eV_of_the_lowest_in_every_method": true, "energy_of_each_added_molecule_eV": {"from 3.63 to 4.15 per nm²": {"rev-vdW-DF2": -2.7, "r²SCAN+rVV10": -3.0, "optB88-vdW": -3.4, "BEEF-vdW": -2.4}, "from 4.15 to 4.84 per nm²": {"rev-vdW-DF2": -2.5, "r²SCAN+rVV10": -2.8, "optB88-vdW": -3.1, "BEEF-vdW": -1.7}}, "note": "An added molecule's energy is a small difference between two layers, which magnifies their errors several times."}, "structure_of_one_layer": {"molecules_per_nm²": 4.84, "cell_Å": [[-4.23, -2.442, 0.0], [0.0, -4.885, 0.0], [0.0, 0.0, 42.0]], "atoms_Å": ["Al -2.82 -3.26 1.00 held", "Al -1.41 -4.07 3.30 held", "Al -0.03 0.02 5.70", "Al -2.84 -3.27 7.91", "Al -1.41 -0.81 1.00 held", "Al 0.00 -1.63 3.30 held", "Al -2.82 -4.92 5.69", "Al -1.45 -0.82 8.20", "Al 0.00 -3.26 1.00 held", "Al -2.82 -1.63 3.30 held", "Al -1.37 -2.42 5.75", "Al -0.03 -3.29 8.25", "O -1.25 -5.92 10.09", "C -0.59 -6.82 10.71", "O -0.12 -7.87 10.16", "C -0.29 -6.59 12.17", "C -1.29 -5.68 12.89", "C -0.85 -5.32 14.30", "C -1.82 -4.39 15.02", "C -1.38 -3.99 16.42", "C -2.36 -3.06 17.13", "C -1.89 -2.64 18.52", "C -2.86 -1.71 19.24", "C -2.37 -1.28 20.62", "C -3.33 -0.35 21.36", "C -2.83 0.07 22.74", "C -3.81 0.96 23.49", "H -0.19 -7.57 12.67", "H 0.72 -6.13 12.20", "H -1.41 -4.76 12.29", "H -2.28 -6.17 12.91", "H 0.15 -4.84 14.27", "H -0.71 -6.24 14.90", "H -2.82 -4.88 15.07", "H -1.97 -3.48 14.41", "H -1.22 -4.90 17.03", "H -0.39 -3.50 16.36", "H -3.34 -3.56 17.21", "H -2.52 -2.16 16.51", "H -0.90 -2.14 18.44", "H -1.71 -3.54 19.15", "H -3.04 -0.81 18.62", "H -3.84 -2.21 19.34", "H -1.39 -0.77 20.52", "H -2.18 -2.17 21.24", "H -3.52 0.55 20.75", "H -4.32 -0.85 21.46", "H -2.62 -0.84 23.34", "H -1.86 0.59 22.63", "H -3.42 1.26 24.48", "H -4.77 0.45 23.66", "H -4.03 1.88 22.92"]}, "run_times": ["rev-vdW-DF2 relaxation of a molecule in VASP, with the learned potential PET-MAD-S choosing the steps, 2 runs (41 atoms): 335 to 336 s each on 32 vCPUs (AMD EPYC).", "single points of a molecule in VASP, in rev-vdW-DF2, optB88-vdW, BEEF-vdW (41 atoms): 373 s on 32 vCPUs (AMD EPYC).", "single points of a molecule in VASP, in r²SCAN+rVV10 (41 atoms): 443 s on 32 vCPUs (AMD EPYC).", "rev-vdW-DF2 relaxation of a molecule in VASP, with the learned potential PET-MAD-S choosing the steps (2 atoms): 160 s on 8 vCPUs (AMD EPYC).", "single points of a molecule in VASP, in rev-vdW-DF2, optB88-vdW, BEEF-vdW (2 atoms): 206 s on 8 vCPUs (AMD EPYC).", "single points of a molecule in VASP, in r²SCAN+rVV10 (2 atoms): 183 s on 8 vCPUs (AMD EPYC).", "search over packings with the learned potential PET-MAD-S and D3, 2 runs (52 to 56 atoms): 169 to 238 s each on 16 vCPUs (Intel Xeon).", "rev-vdW-DF2 relaxation in VASP, with the learned potential PET-MAD-S choosing the steps, 9 runs (52 to 108 atoms): 707 to 2,541 s each on 32 vCPUs (AMD EPYC, Intel Xeon).", "rev-vdW-DF2 relaxation in VASP, with the learned potential PET-MAD-S choosing the steps, 8 runs (12 to 28 atoms): 384 to 903 s each on 16 vCPUs (AMD EPYC, Intel Xeon).", "single points in VASP, in rev-vdW-DF2, optB88-vdW, BEEF-vdW, 5 runs (52 to 108 atoms): 622 to 1,402 s each on 32 vCPUs (AMD EPYC, Intel Xeon).", "single points in VASP, in r²SCAN+rVV10, 6 runs (12 to 108 atoms): 419 to 2,403 s each on 32 vCPUs (AMD EPYC, Intel Xeon).", "single points in VASP, in rev-vdW-DF2, with spin, 3 runs (52 to 108 atoms): 335 to 1,301 s each on 32 vCPUs (AMD EPYC, Intel Xeon).", "single points in VASP, in rev-vdW-DF2, optB88-vdW, BEEF-vdW, 5 runs (12 to 28 atoms): 534 to 1,444 s each on 16 vCPUs (AMD EPYC, Intel Xeon).", "search over packings with the learned potential PET-MAD-S and D3 (108 atoms): 620 s on 32 vCPUs (Intel Xeon)."]}